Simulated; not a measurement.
{"formula": "SrTiF6", "space_group": "R-3", "property": "effective masses", "method": {"name": "r²SCAN without spin–orbit coupling or phonons, as the bare bands' conductivity masses, averaged over each edge's carriers at 300 K", "program": "The DFT code and BoltzTraP2 26.3.1"}, "notes": ["A carrier's mass is the harmonic mean over directions.", "The distance to the next band is the least at one k-point, among the states within 0.1 eV of the edge.", "Coordinates of k are in the reciprocal axes of the conventional cell.", "The remaining notes are on the crystal's structure and ground state.", "The gap of a halide in r²SCAN is typically 25 to 35% too narrow, by our tests."], "caution": "Some of these results are doubtful; see the notes after them.", "structure": {"cell": {"a": 5.594, "c": 15.029}, "sites": [["Sr", "3a", 0, 0, 0], ["Ti", "3b", 0, 0, 0.5], ["F", "18f", 0.0492, 0.4074, 0.2389]], "relaxed_in": "r²SCAN", "starting_structure": "a guess, made by putting other elements into another crystal's structure, and relaxing or resizing it with learned potentials"}, "values": {"electron_mass_mₑ": 19, "electron_masses_by_direction_mₑ": {"in the ab plane": 21, "along c": 16}, "electron_density_of_states_mass_mₑ": 29, "effective_density_of_conduction_states_at_300_K_per_cm3": 3.8e+21, "conduction_bottom_at": "zone-boundary point k = (0, 0.5, 1)", "distance_to_the_next_conduction_band_eV": 0.0, "hole_mass_mₑ": 25, "hole_masses_by_direction_mₑ": {"in the ab plane": 31, "along c": 19}, "hole_density_of_states_mass_mₑ": 32, "effective_density_of_valence_states_at_300_K_per_cm3": 4.5e+21, "valence_top_at": "zone-boundary point k = (0.5, 0, 0.5)", "distance_to_the_next_valence_band_eV": 0.0}, "ground_state": {"method": "r²SCAN", "program": "dft", "energy_above_hull_meV_per_atom": 13, "magnetic_order": "none"}, "notes_on_the_results": {"notes": ["The remaining notes are on the crystal's structure and ground state.", "The crystal lies 13 meV per atom above another structure of this formula, one built by analogy with a form of BaTiF₆, in space group R-3m."], "on_the_method": {"known_error": "We have no test on bands as narrow as its electrons' and holes', whose masses depend strongly on the functional, and whose real carriers often hop as small polarons."}}, "run_times": {"this_property": ["r²SCAN single point with band energies (8 atoms, 4×4×4 k-mesh, bands at 74 k-points): 11 s on 4 vCPUs (AMD EPYC).", "r²SCAN single point with band energies, 3 runs (8 atoms, 4×4×4 k-mesh): from 4 s to 8 s (both of those: bands at 320 k-points) on 16 vCPUs (AMD EPYC), summing to 18 s.", "BoltzTraP2, band interpolation and Boltzmann transport (8 atoms, 11 bands, 337 irreducible k-points): 7 s on 4 vCPUs (AMD EPYC).", "Together these used 6.0 vCPU-minutes."]}}